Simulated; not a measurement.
{"series": "Interstitials at the 1/2⟨110⟩ edge dislocation in Ag", "what_changes": "the defect", "about": "These values are gathered from the members' own records, and the series may have further members that aren't given here. A pair of members is compared in the methods that have both. The methods disagree on it if two put it in opposite orders, each by more than any stated margin, and it's otherwise too close to tell if one is within that margin. Signs are counted likewise. A percentage is null where the mean size is within the margin. Agreement between methods doesn't show that they're right.", "quantities": [{"quantity": "the binding energy at the best place found, in eV (positive for attraction)", "methods_and_checks": ["Plane-wave PAW DFT, on periodic arrays of dislocations 1 to 4 nm apart. PBEsol relaxed the structures, or RPBE those of Fe, Co and Ni, and the other methods are single points. This kind of calculation narrowly missed its check against measurements. r²SCAN gave 9 of 13 bindings within a factor of 1.5 (median error 18%), while H in Al, N in Fe, O in Ta and Ag in Al were 36 to 70% too weak. Differences between like cases had 13 of 16 signs right, but a median error of 53%, where 50% was allowed. That covers only the hosts Al, Fe, Ni, Cu, Ag, Ta and W."], "members": [{"member": "H", "PBEsol": 0.09, "r²SCAN": 0.1, "RPBE": 0.07}, {"member": "He"}, {"member": "B", "RPBE": 0.2}, {"member": "C", "RPBE": 0.2}, {"member": "N"}, {"member": "O"}, {"member": "F"}, {"member": "S"}, {"member": "Cl"}, {"member": "Ag", "note": "Its record lists doubts."}]}]}